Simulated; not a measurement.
{"title": "Ordered monolayers of R–SH (R = 1H,1H,2H,2H-perfluorohexyl) on bare RuAl(110)", "method": "Plane-wave PAW DFT in VASP 6.6.1, at 0 K with no vibrations. rev-vdW-DF2 relaxed the structures, and r²SCAN+rVV10, optB88-vdW and BEEF-vdW are single points on those. The three vdW-DFs use VASP's recommended PAW datasets at 500 eV, and r²SCAN+rVV10 harder ones at 600 eV. The single points have real-space projectors, a dipole correction and on a metal a finer mesh of k-points than the relaxations. Smearing is Gaussian, of 0.15 eV on a metal and otherwise 0.03, and energies are extrapolated to none. At each density, rigid molecules with extended chains were packed from random starts, the learned potential PET-MAD-S with D3 relaxed and varied the best of those, and DFT relaxed the lowest few. The free molecule is the lowest of up to four conformers, with its chain extended.", "known_errors": "This kind of calculation missed our marks against measured monolayers, each of which was compared at its measured density, or else at the one with the lowest energy per molecule. For 33 layers the change of work function was off by 0.5 to 0.6 eV (69 to 87%, by the functional), mostly too negative, which is about as poor as guessing one value. Only 8 of those were measured from a clean face, and there rev-vdW-DF2 was off by 0.4 eV (56%). The tilts of 22 were off by 23° (109%), mostly too large. The thicknesses of 13 were off by 18%, and the densities of 18 by 19%, both mostly too small. The energies are unchecked. A second, harder search of 55 random layers found a packing over 0.1 eV lower for 3 of them, by up to 0.3 eV (16%). It moved their changes of work function, which depend strongly on the packing, by about 0.14 eV (12%) on average, and by up to 1.6 eV. Finer k-points moved 16 layers' energies by at most 0.02 eV (0.3% on average). The layer is a perfect crystal with at most three molecules in its cell, on a flat face. So small a cell can space the heads unevenly, which overstates a layer's crowding. A real layer has disordered chains, domains and pinholes, and may rebuild the face, as thiolates do on Cu, Ag and Au by binding adatoms. The search started from the stated form of the head, with acidic protons free to move, so another form may be lower. No barrier to forming the layer, or to its falling apart, was calculated. The energies leave out the entropy that a gas loses on binding, and any solvent, so they don't by themselves say which density forms. ", "face": {"name": "bare RuAl(110)", "made": "The slab was cut from the bulk crystal, with 4 atomic layers. The lowest 2 are held at the bulk's places. It keeps the lattice constants of r²SCAN+rVV10, and was relaxed again in each layer's own cell.", "caveat": "In r²SCAN+rVV10 this slab is slightly lower with weak magnetic moments, which may be an artefact of the functional."}, "molecule": {"formula": "C₆H₅F₉S", "smiles": "SCCC(F)(F)C(F)(F)C(F)(F)C(F)(F)F", "R": "1H,1H,2H,2H-perfluorohexyl"}, "equation": "R–SH → RS* + ½ H₂", "notation": "* marks what is on the face, and a negative energy is downhill from the clean face and the gas. A tilt is from the face's normal, and the thickness runs from the clean face's highest atom to each molecule's highest, both other than H, and is averaged over the cell's molecules. The change of work function is that of the vacuum level over the face, against that under the slab.", "layers": [{"molecules_per_nm²": 3.19, "area_per_molecule_Å²": 31.3, "molecules_in_the_cell": 2, "k_points": "4×8", "energy_of_the_equation_per_molecule_eV": {"rev-vdW-DF2": -2.65, "r²SCAN+rVV10": -2.86, "optB88-vdW": -2.83, "BEEF-vdW": -2.34}, "energy_per_area_in_rev-vdW-DF2_eV_per_nm²": -8.5, "change_of_work_function_eV": {"rev-vdW-DF2": 0.25, "r²SCAN+rVV10": 0.24, "optB88-vdW": 0.28, "BEEF-vdW": 0.36}, "work_function_of_the_clean_slab_eV": {"rev-vdW-DF2": 4.96, "r²SCAN+rVV10": 4.82, "optB88-vdW": 4.92, "BEEF-vdW": 4.91}, "tilt_of_each_tail_degrees": [50, 38], "thickness_Å": 8.5, "gauche_bonds_within_the_cell's_tails": 0, "each_molecule's_bonds_to_the_face_Å": ["S–Ru 2.33, S–Ru 2.34", "S–Ru 2.32, S–Ru 2.34"], "packings_relaxed_with_the_potential": 80, "DFT's_other_packings_above_it_eV_per_molecule": [0.2]}, {"molecules_per_nm²": 2.66, "area_per_molecule_Å²": 37.6, "molecules_in_the_cell": 1, "k_points": "6×8", "energy_of_the_equation_per_molecule_eV": {"rev-vdW-DF2": -2.61, "r²SCAN+rVV10": -2.8, "optB88-vdW": -2.78, "BEEF-vdW": -2.3}, "energy_per_area_in_rev-vdW-DF2_eV_per_nm²": -7.0, "change_of_work_function_eV": {"rev-vdW-DF2": 0.09, "r²SCAN+rVV10": 0.08, "optB88-vdW": 0.12, "BEEF-vdW": 0.19}, "work_function_of_the_clean_slab_eV": {"rev-vdW-DF2": 4.95, "r²SCAN+rVV10": 4.81, "optB88-vdW": 4.91, "BEEF-vdW": 4.91}, "tilt_of_each_tail_degrees": [54], "thickness_Å": 7.8, "gauche_bonds_within_the_cell's_tails": 0, "each_molecule's_bonds_to_the_face_Å": ["S–Ru 2.33, S–Ru 2.34"], "packings_relaxed_with_the_potential": 57, "DFT's_other_packings_above_it_eV_per_molecule": [0.06, 0.08]}, {"molecules_per_nm²": 2.28, "area_per_molecule_Å²": 43.9, "molecules_in_the_cell": 2, "k_points": "4×6", "energy_of_the_equation_per_molecule_eV": {"rev-vdW-DF2": -2.52, "r²SCAN+rVV10": -2.71, "optB88-vdW": -2.68, "BEEF-vdW": -2.18}, "energy_per_area_in_rev-vdW-DF2_eV_per_nm²": -5.8, "change_of_work_function_eV": {"rev-vdW-DF2": -0.03, "r²SCAN+rVV10": -0.06, "optB88-vdW": 0.0, "BEEF-vdW": 0.06}, "work_function_of_the_clean_slab_eV": {"rev-vdW-DF2": 4.95, "r²SCAN+rVV10": 4.82, "optB88-vdW": 4.93, "BEEF-vdW": 4.92}, "tilt_of_each_tail_degrees": [57, 68], "thickness_Å": 7.2, "gauche_bonds_within_the_cell's_tails": 0, "each_molecule's_bonds_to_the_face_Å": ["S–Ru 2.33, S–Ru 2.33", "S–Ru 2.33, S–Ru 2.33"], "packings_relaxed_with_the_potential": 80, "DFT's_other_packings_above_it_eV_per_molecule": [0.0, 0.01]}], "between_the_densities": {"molecules_per_nm²_with_the_lowest_energy_per_molecule": {"rev-vdW-DF2": 3.19, "r²SCAN+rVV10": 3.19, "optB88-vdW": 3.19, "BEEF-vdW": 3.19}, "one_density_is_within_0.05_eV_of_the_lowest_in_every_method": true, "energy_of_each_added_molecule_eV": {"from 2.28 to 2.66 per nm²": {"rev-vdW-DF2": -3.2, "r²SCAN+rVV10": -3.3, "optB88-vdW": -3.4, "BEEF-vdW": -3.0}, "from 2.66 to 3.19 per nm²": {"rev-vdW-DF2": -2.8, "r²SCAN+rVV10": -3.1, "optB88-vdW": -3.1, "BEEF-vdW": -2.5}}, "note": "An added molecule's energy is a small difference between two layers, which magnifies their errors several times."}, "structure_of_one_layer": {"molecules_per_nm²": 3.19, "cell_Å": [[-8.93, 8.42, 0.0], [-2.977, -4.21, 0.0], [0.0, 0.0, 36.0]], "atoms_Å": ["Ru -2.98 2.10 1.00 held", "Al -4.47 4.21 1.00 held", "Ru -5.95 4.21 3.10 held", "Al -7.44 2.10 3.10 held", "Ru -8.93 2.10 5.21", "Al -7.45 4.22 5.19", "Ru -8.93 4.21 7.29", "Al -7.43 6.31 7.34", "Ru -8.93 6.31 1.00 held", "Al -1.49 0.00 1.00 held", "Ru -2.98 0.00 3.10 held", "Al -4.47 -2.10 3.10 held", "Ru -2.97 2.11 5.22", "Al -4.47 0.00 5.17", "Ru -5.90 -0.02 7.46", "Al -4.46 2.09 7.27", "Ru -2.98 -2.10 1.00 held", "Al -4.47 0.00 1.00 held", "Ru -5.95 0.00 3.10 held", "Al -4.47 2.10 3.10 held", "Ru -5.96 2.12 5.21", "Al -4.46 4.22 5.27", "Ru -5.94 4.21 7.44", "Al -7.43 2.15 7.29", "Ru -8.93 2.10 1.00 held", "Al -10.42 4.21 1.00 held", "Ru 0.00 0.00 3.10 held", "Al -1.49 -2.10 3.10 held", "Ru -2.98 -2.11 5.21", "Al -1.50 -0.00 5.27", "Ru -3.03 -0.04 7.45", "Al -4.47 -2.12 7.30", "Ru -5.95 2.10 1.00 held", "Al -7.44 4.21 1.00 held", "Ru -8.93 4.21 3.10 held", "Al -7.44 6.31 3.10 held", "Ru -8.92 6.33 5.20", "Al -10.41 4.21 5.18", "Ru -2.99 -4.25 7.44", "Al -1.50 -2.16 7.25", "S -1.50 0.03 9.22", "C -1.37 -1.45 10.35", "C -0.02 -1.41 11.05", "C 0.20 -2.66 11.88", "F 0.26 -3.79 11.07", "F -0.85 -2.86 12.76", "C 1.53 -2.60 12.70", "F 2.57 -2.54 11.80", "F 1.51 -1.45 13.44", "C 1.81 -3.78 13.68", "F 1.86 -4.95 12.97", "F 0.81 -3.86 14.60", "C 3.15 -3.67 14.50", "F 3.28 -4.77 15.26", "F 4.22 -3.59 13.67", "F 3.14 -2.58 15.30", "H -2.21 -1.36 11.06", "H -1.50 -2.37 9.75", "H 0.06 -0.53 11.71", "H 0.80 -1.35 10.30", "S -4.46 4.29 9.22", "C -4.53 2.86 10.40", "C -3.30 2.88 11.30", "C -3.39 1.81 12.36", "F -3.47 0.55 11.78", "F -4.53 1.95 13.12", "C -2.16 1.81 13.33", "F -1.03 1.64 12.55", "F -2.10 3.04 13.92", "C -2.13 0.73 14.45", "F -2.05 -0.51 13.86", "F -3.28 0.80 15.18", "C -0.94 0.84 15.46", "F -1.00 -0.22 16.30", "F 0.24 0.82 14.82", "F -1.03 1.97 16.19", "H -5.46 3.01 10.97", "H -4.60 1.92 9.83", "H -3.20 3.86 11.81", "H -2.39 2.71 10.70"]}, "run_times": ["rev-vdW-DF2 relaxation of a molecule in VASP, with the learned potential PET-MAD-S choosing the steps (21 atoms): 427 s on 32 vCPUs (AMD EPYC).", "single points of a molecule in VASP, in rev-vdW-DF2, optB88-vdW, BEEF-vdW (21 atoms): 1,040 s on 32 vCPUs (AMD EPYC).", "single points of a molecule in VASP, in r²SCAN+rVV10 (21 atoms): 209 s on 32 vCPUs (AMD EPYC).", "rev-vdW-DF2 relaxation of a molecule in VASP, with the learned potential PET-MAD-S choosing the steps (2 atoms): 160 s on 8 vCPUs (AMD EPYC).", "single points of a molecule in VASP, in rev-vdW-DF2, optB88-vdW, BEEF-vdW (2 atoms): 206 s on 8 vCPUs (AMD EPYC).", "single points of a molecule in VASP, in r²SCAN+rVV10 (2 atoms): 183 s on 8 vCPUs (AMD EPYC).", "search over packings with the learned potential PET-MAD-S and D3, 2 runs (80 to 96 atoms): 390 to 479 s each on 32 vCPUs (AMD EPYC, Intel Xeon).", "rev-vdW-DF2 relaxation in VASP, with the learned potential PET-MAD-S choosing the steps, 9 runs (56 to 96 atoms): 1,352 to 7,270 s each on 32 vCPUs (AMD EPYC, Intel Xeon).", "rev-vdW-DF2 relaxation in VASP, with the learned potential PET-MAD-S choosing the steps, 8 runs (24 to 44 atoms): 554 to 2,211 s each on 16 vCPUs (AMD EPYC, Intel Xeon).", "single points in VASP, in rev-vdW-DF2, optB88-vdW, BEEF-vdW, 5 runs (56 to 96 atoms): 3,905 to 6,956 s each on 32 vCPUs (AMD EPYC).", "single points in VASP, in r²SCAN+rVV10, 6 runs (24 to 96 atoms): 1,793 to 13,394 s each on 32 vCPUs (AMD EPYC, Intel Xeon).", "single points in VASP, in rev-vdW-DF2, with spin, 2 runs (80 to 96 atoms): 1,002 to 1,705 s each on 32 vCPUs (AMD EPYC).", "single points in VASP, in rev-vdW-DF2, optB88-vdW, BEEF-vdW, 3 runs (24 to 44 atoms): 1,461 to 4,123 s each on 16 vCPUs (AMD EPYC).", "search over packings with the learned potential PET-MAD-S and D3 (44 atoms): 227 s on 16 vCPUs (AMD EPYC).", "single points in VASP, in rev-vdW-DF2, with spin (44 atoms): 1,000 s on 16 vCPUs (AMD EPYC)."]}